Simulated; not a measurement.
{"material": "amorphous Si₄₇La₃₆Y₁₇ oxide", "family": "silicate, aluminate and oxynitride glasses", "design": {"Al": 0, "Mg": 0, "Sr": 0, "La": 36, "Y": 17, "Sc": 0, "Ta": 0, "Ti": 0, "nitrogen": 0}, "nominal_atomic_percent": {"Si": 17.18, "La": 13.16, "Y": 6.22, "O": 63.44}, "method": "One small cell of this glass, which a learned potential quenched from the melt. r²SCAN in the DFT code relaxed the atoms without spin, in a cell whose volume the potential had set, and HSE06 was run on the result. A gap lies between a cell's highest filled and lowest empty levels at Γ, so tail and defect states count. The formation energy is from the elements' crystals and O₂ and N₂ molecules, with no correction. The quench is many orders of magnitude faster than any real melt's, and the glass has no hydrogen or pores, so a deposited film may be denser or lighter. This composition may crystallise or unmix when it is really melted.", "check_against_measurements": "None of these values has been checked against measurements.", "atoms_in_the_cell": {"La": 11, "O": 52, "Si": 14, "Y": 5}, "shows_crystalline_order": false, "formation_energy_ev_per_atom": -3.422, "r2scan_gap_ev": 4.256, "hse06_gap_ev": 5.474, "relaxation": {"converged": true, "steps": 8, "energy_change_ev": -0.147, "largest_force_left_ev_per_angstrom": 0.027}, "structure_from_the_learned_potential": {"cubic_cell_side_angstrom": 10.579, "positions_angstrom": {"La": [[0.773, 2.085, 2.091], [4.454, 8.386, 10.457], [6.55, 1.652, 5.317], [9.09, 6.535, 0.238], [3.435, 9.941, 4.365], [2.174, 3.331, 5.736], [4.305, 3.794, 2.527], [0.032, 7.193, 5.296], [2.464, 4.243, 9.792], [2.619, 0.229, 8.145], [6.869, 1.952, 9.824]], "O": [[7.205, 8.41, 7.163], [8.006, 10.522, 10.374], [0.653, 9.493, 4.538], [7.247, 5.187, 9.385], [0.474, 2.93, 10.496], [9.277, 3.327, 3.127], [4.797, 9.207, 8.2], [5.486, 10.088, 5.806], [7.861, 7.489, 4.687], [5.353, 9.087, 2.439], [5.094, 0.612, 0.934], [4.327, 1.823, 8.797], [2.666, 7.887, 1.256], [4.348, 2.176, 6.128], [10.554, 1.75, 4.594], [7.444, 0.246, 2.313], [8.843, 6.292, 6.732], [0.303, 7.051, 1.703], [2.094, 8.415, 9.045], [8.426, 3.1, 5.659], [7.98, 5.436, 2.216], [3.788, 4.191, 7.677], [2.399, 2.943, 3.505], [0.038, 8.204, 7.411], [0.689, 6.094, 9.295], [2.598, 0.25, 2.275], [0.083, 4.412, 5.149], [1.335, 2.658, 8.101], [7.007, 0.265, 7.826], [7.825, 3.042, 0.988], [1.942, 6.586, 7.016], [6.59, 3.401, 3.364], [5.095, 4.28, 0.22], [3.995, 7.729, 5.126], [4.646, 6.302, 9.23], [6.253, 6.836, 0.53], [9.826, 8.475, 9.954], [2.132, 6.728, 3.569], [10.061, 10.515, 1.563], [0.279, 0.557, 9.18], [9.696, 0.127, 6.414], [8.249, 8.455, 1.615], [1.863, 0.634, 5.928], [3.657, 5.133, 5.078], [3.056, 2.382, 0.837], [2.891, 10.416, 10.417], [2.342, 5.193, 1.397], [6.305, 3.08, 7.577], [4.737, 6.23, 2.979], [6.309, 5.991, 6.453], [9.156, 2.671, 8.612], [5.143, 0.934, 3.498]], "Si": [[7.493, 7.066, 6.207], [9.703, 3.204, 4.709], [0.325, 0.264, 5.39], [1.127, 7.312, 8.278], [4.694, 2.836, 7.583], [6.058, 9.649, 7.254], [3.422, 0.835, 0.993], [0.077, 2.202, 9.079], [5.84, 5.571, 10.137], [3.669, 6.465, 4.162], [5.83, 0.05, 2.339], [1.845, 6.637, 1.917], [8.52, 10.027, 1.269], [7.835, 3.814, 2.389]], "Y": [[9.133, 9.82, 8.343], [0.958, 9.191, 0.448], [4.187, 6.333, 7.034], [8.086, 4.361, 7.495], [6.749, 7.258, 2.758]]}}, "structure_relaxed_by_dft": {"cubic_cell_side_angstrom": 10.579, "positions_angstrom": {"La": [[0.775, 2.092, 2.11], [4.497, 8.365, 10.436], [6.582, 1.597, 5.379], [9.115, 6.519, 0.189], [3.449, 10.001, 4.386], [2.145, 3.354, 5.744], [4.323, 3.803, 2.55], [0.022, 7.235, 5.282], [2.47, 4.228, 9.785], [2.604, 0.267, 8.166], [6.86, 2.002, 9.872]], "O": [[7.248, 8.396, 7.204], [7.974, 10.523, 10.368], [0.657, 9.52, 4.497], [7.225, 5.148, 9.377], [0.457, 2.95, 10.503], [9.281, 3.328, 3.143], [4.8, 9.151, 8.126], [5.573, 10.005, 5.741], [7.88, 7.518, 4.722], [5.377, 9.116, 2.407], [5.114, 0.7, 0.974], [4.311, 1.899, 8.852], [2.712, 7.829, 1.206], [4.301, 2.052, 6.192], [0.001, 1.766, 4.618], [7.458, 0.28, 2.321], [8.86, 6.286, 6.757], [0.337, 7.094, 1.639], [2.07, 8.429, 9.034], [8.432, 3.063, 5.68], [7.989, 5.448, 2.237], [3.775, 4.182, 7.631], [2.427, 2.904, 3.541], [0.047, 8.216, 7.382], [0.672, 6.112, 9.284], [2.622, 0.236, 2.281], [0.076, 4.413, 5.171], [1.301, 2.683, 8.097], [6.965, 0.275, 7.786], [7.833, 3.063, 1.006], [1.941, 6.575, 7.019], [6.592, 3.409, 3.375], [5.119, 4.246, 0.232], [3.94, 7.753, 5.118], [4.629, 6.261, 9.23], [6.231, 6.81, 0.528], [9.808, 8.48, 9.935], [2.116, 6.727, 3.54], [10.052, 10.538, 1.531], [0.266, 0.57, 9.165], [9.666, 0.104, 6.382], [8.243, 8.474, 1.612], [1.842, 0.605, 5.96], [3.633, 5.154, 5.06], [3.022, 2.373, 0.854], [2.942, 10.402, 10.425], [2.308, 5.15, 1.402], [6.284, 3.07, 7.531], [4.731, 6.238, 2.984], [6.327, 6.003, 6.462], [9.127, 2.668, 8.64], [5.162, 0.938, 3.53]], "Si": [[7.521, 7.061, 6.229], [9.7, 3.203, 4.722], [0.315, 0.256, 5.39], [1.126, 7.315, 8.26], [4.678, 2.827, 7.579], [6.08, 9.612, 7.228], [3.436, 0.833, 1.0], [0.054, 2.218, 9.088], [5.833, 5.542, 10.141], [3.648, 6.492, 4.149], [5.854, 0.078, 2.352], [1.86, 6.62, 1.887], [8.515, 10.044, 1.263], [7.837, 3.833, 2.413]], "Y": [[9.116, 9.834, 8.332], [0.942, 9.141, 0.455], [4.198, 6.344, 7.015], [8.082, 4.364, 7.482], [6.773, 7.268, 2.771]]}}, "run_times": ["a learned potential's quench at 7 K/ps in LAMMPS, 4 melts to a run, 4 runs (402 atoms): 3,534 to 3,935 s each on 4 vCPUs (AMD EPYC).", "a learned potential's quench of 6 small cells in LAMMPS (82 atoms): 274 s on 4 vCPUs (AMD EPYC).", "r²SCAN relaxation, 6 runs (82 atoms): 65 to 102 s each on 16 vCPUs (Intel Xeon).", "r²SCAN single point, 6 runs (82 atoms): 9 to 16 s each on 16 vCPUs (Intel Xeon).", "HSE06 single point, 6 runs (82 atoms): 19 to 41 s each on 16 vCPUs (Intel Xeon)."]}